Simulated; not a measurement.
{"material": "P6₃/mmc CuScO₂(11-20) on P-4m2 AlGaAs₂(001) [zincblende (100)]", "family": "junctions of semiconductors and insulators", "design": {"substrate": "AlGaAs2", "film": "CuScO2", "fit": 1}, "method": "One abrupt interface between two stoichiometric slabs in vacuum, at 0 K, with the film strained to the substrate. Indices are on the axes of each space group's standard setting. Each crystal was relaxed beforehand in r²SCAN+rVV10 in VASP. The learned potential PET-MAD ranked its faces and endings, and with D3 chose the arrangement, and but for magnetic metals and some other magnets set the film's thinning and inner displacements and each slab's far face, which DFT holds as they are. r²SCAN+rVV10 in our DFT code (PAW, 480 eV, dipole correction) relaxed up to 6 Å on each side of the interface, and the same atoms of each slab alone, for up to three pairs of endings. The values are those of the pair with the highest work of separation less the cost of its two cuts, which is the potential's less what the bare slabs gain in DFT. A further search with PET-MAD and D3 then tried AlGaAs₂(001) with endings that keep alternate atoms of a plane, as on a chessboard. Its best pair of endings was relaxed in the same way, with its next if that was within 0.5 J/m², unless the potential put them over 1.5 J/m² behind the first search's best. They're ranked against single points of the first search's leading pair on that build, whose relaxed bare film they use where they share it. In that ranking the cuts' costs are from the bare slabs' DFT energies, with the potential's allowance for one face of a slab having relaxed more than the other. Any lead of under 0.4 J/m² then counts as a tie, as does one against a further pair that rests on the cost of a slab whose two faces are unlike. Band edges are those of the unstrained bulk crystals in HSE06, plus any spin–orbit shift, lined up by the atoms' potentials in each slab's middle, and followed to the interface along any field there. The spin–orbit shifts of AlGaAs₂ and CuScO₂ are from r²SCAN in VASP.", "check_against_measurements": {"summary": "The valence offsets were compared with published measurements on 103 pairs, whatever face was measured, and the conduction offsets on 40, many of them derived from measured gaps. They were 0.91 and 0.93 eV off (root mean square). Half of the valence offsets were within 0.38 eV, but 19 missed by over 1 eV, and the worst by 3.9 eV. Sorted afterwards, those with a face that is said to be made neutral by a partly filled plane, or with a warning of a field, did no better than predicting no change, and those with a gap of over 6 eV were about 1.2 eV off. The work and the dipole are unchecked. About a fifth of the library was added after this comparison: most of its magnets, ordered alloys and semimetals, every crystal of over 24 atoms, and those with Pr, Nd or a noble gas.", "properties": {"valence offset": {"bar": "missed, with a mean error in a change of 0.92 eV, against a bar of 0.35 and 1.76 for predicting no change", "least_change_taken_as_resolved": "0.95 eV"}, "conduction offset": {"bar": "missed, with a mean error in a change of 0.70 eV, against a bar of 0.35 and 1.42 for predicting no change", "least_change_taken_as_resolved": "0.95 eV"}}}, "warnings": ["Under this face, AlGaAs₂'s ordered cell has planes with unlike shares of Ga and Al, where a random alloy's are alike. So its bare levels and the values belong to this ordering and ending, and needn't be the alloy's.", "AlGaAs₂ is a small ordered cell, which stands for a crystal whose mixed atoms are usually disordered. Its gap and band edges may differ from a random one's by a few tenths of an eV.", "Nothing tests how far the two crystals would react in time, or whether this interface could be grown. Other faces, endings or oxygen contents can give very different values."], "caution": "Some of these results are doubtful; see the notes after them.", "substrate": {"formula": "AlGaAs2", "space_group": "P-4m2", "lattice_lengths_A": [3.996, 3.996, 5.672], "face": "(001)", "cells_in_the_ending": 2, "outer_planes_before_relaxing": "Al, As₂ at 1.4 Å, Ga₂ at 2.8 Å", "on_the_relaxed_bare_face": "each element's outermost atom lies at a depth of 0.0 Å for Al, 0.0 Å for As and 1.5 Å for Ga", "hse06_gap_eV": 1.75, "r2scan_rvv10_gap_without_spin_orbit_coupling_eV": 1.46, "spin_orbit_coupling_included": true, "bare_ionisation_energy_eV": 5.23, "bare_electron_affinity_eV": 3.48}, "film": {"formula": "CuScO2", "space_group": "P6_3/mmc", "lattice_lengths_A": [3.212, 3.212, 11.378], "face": "(11-20)", "cells_in_the_ending": 1, "outer_planes_before_relaxing": "Cu₂Sc₂O₄, Cu₂Sc₂O₄ at 1.6 Å", "on_the_relaxed_bare_face": "each element's outermost atom lies at a depth of 0.0 Å for O, 0.1 Å for Cu and 0.1 Å for Sc", "note": "The lattice lengths are the unstrained crystal's, and the bare levels the strained film's.", "hse06_gap_eV": 3.65, "r2scan_rvv10_gap_without_spin_orbit_coupling_eV": 2.55, "spin_orbit_coupling_included": true, "bare_ionisation_energy_eV": 4.93, "bare_electron_affinity_eV": 1.28}, "fit": "1 cell of CuScO₂(11-20) on 4 of AlGaAs₂(001), with [1-100] along [110], in 63.9 Å² and 160 atoms; the film is strained by +1.6% and −0.7% in the plane and +0.0% along its normal", "values": {"valence_offset_eV": -2.08, "conduction_offset_eV": -0.18, "work_of_separation_J_per_m2": 1.7, "shortest_distance_across_A": 1.8, "interface_dipole_eV": -2.38, "alignment": "staggered (type II), with the lower conduction edge in CuScO₂ and the higher valence edge in AlGaAs₂"}, "standard_errors": {"work_of_separation_J_per_m2": 0.31, "valence_offset_eV": 0.25, "conduction_offset_eV": 0.25, "interface_dipole_eV": 0.27, "shortest_distance_across_A": 0.07}, "definitions": {"valence_offset_eV": "The film's valence edge less the substrate's.", "conduction_offset_eV": "The film's conduction edge less the substrate's.", "work_of_separation_J_per_m2": "The energy to part the interface into two relaxed slabs, with the film still strained.", "shortest_distance_across_A": "The shortest distance between an atom of the substrate and one of the film.", "interface_dipole_eV": "How far joining raises the film's levels against the substrate's, from where a common vacuum level puts them.", "standard_errors": "Rough allowances for tied endings, a field in a slab, charge in r²SCAN's bands or a semimetal's gap on the k-mesh. They aren't statistical, and leave out the method's own error."}, "search": ["the learned potential PET-MAD, with D3's dispersion, relaxed 32 placings in its first search and 30 more in its further one, and has a work of separation of 1.77 J/m² for the reported placing", "AlGaAs₂(001) is made neutral by a partly filled outer plane, and ends, before relaxing and in 2 cells of its face, in Al, As₂ at 1.4 Å, Ga₂ at 2.8 Å", "CuScO₂ ends, before relaxing and in one cell of its face, in Cu₂Sc₂O₄, Cu₂Sc₂O₄ at 1.6 Å", "AlGaAs₂'s indices are on its ordered cell's axes, and its (001) is the (100) face of its parent zincblende"], "other_endings": null, "bonding": "shortest distance across 1.80 Å (O–Al, the film's atom first); contacts within 1.17 times their covalent radii and 0.7 Å of both atoms' shortest: O–Al 6.3 per nm² at 1.80–1.95 Å, Cu–As 3.1 per nm² at 2.27–2.31 Å, Sc–As 3.1 per nm² at 2.74–2.83 Å", "structure": {"cell_A": [[3.996, 3.996, 0.0], [-7.992, 7.992, 0.0], [0.0, 0.0, 53.76]], "symbols": "Al As As Ga Ga As As Al Al As As Ga Ga As As Al Al As As Ga Ga As As Al Al As As Ga Ga As As Al Al As As Ga Ga As As Al Al As As Ga Ga As As Al Al As As Ga Ga As As Al Al As As Ga Ga As As Al Cu Cu Sc Sc O O O O Cu Cu Sc Sc O O O O Cu Cu Sc Sc O O O O Cu Cu Sc Sc O O O O Cu Cu Sc Sc O O O O Cu Cu Sc Sc O O O O Cu Cu Sc Sc O O O O Cu Cu Sc Sc O O O O Cu Cu Sc Sc O O O O Cu Cu Sc Sc O O O O Cu Cu Sc Sc O O O O Cu Cu Sc Sc O O O O", "substrate_atoms": 64, "positions_from_the_learned_potential_A": [[-2.0, 6.0, 6.91], [2.0, 4.31, 6.86], [-2.0, 3.7, 6.86], [0.0, 0.0, 8.36], [0.0, 4.0, 8.36], [-0.01, 6.0, 9.83], [0.01, 2.0, 9.83], [-2.0, 5.99, 11.23], [-2.0, 2.0, 11.23], [2.0, 4.0, 12.65], [-2.0, 4.0, 12.65], [0.0, 0.0, 14.07], [0.0, 4.0, 14.07], [0.0, 5.99, 15.49], [0.0, 2.0, 15.49], [-2.0, 5.99, 16.9], [-2.0, 2.0, 16.9], [2.0, 4.0, 18.32], [-2.0, 4.0, 18.32], [0.0, 0.0, 19.74], [0.0, 4.0, 19.74], [0.0, 5.99, 21.16], [0.0, 2.0, 21.16], [-1.99, 5.92, 22.55], [-1.99, 1.99, 22.59], [2.02, 4.01, 24.02], [-1.97, 3.97, 24.02], [-0.03, 0.05, 25.56], [0.05, 3.96, 25.48], [-0.07, 6.06, 26.84], [0.26, 2.06, 27.04], [-1.92, 2.46, 27.97], [2.0, 2.01, 6.91], [-2.0, 8.3, 6.86], [-5.99, 7.69, 6.86], [-4.0, 4.0, 8.36], [-3.99, 8.0, 8.36], [-4.0, 9.99, 9.83], [-3.99, 6.0, 9.83], [2.0, 2.0, 11.23], [-5.99, 5.99, 11.23], [-2.0, 7.99, 12.65], [-5.99, 7.99, 12.65], [-4.0, 4.0, 14.07], [-4.0, 7.99, 14.07], [-4.0, 9.99, 15.49], [-4.0, 5.99, 15.49], [2.0, 2.0, 16.9], [-5.99, 5.99, 16.9], [-2.0, 7.99, 18.32], [-5.99, 7.99, 18.32], [-4.0, 4.0, 19.74], [-4.0, 7.99, 19.74], [-4.0, 9.99, 21.16], [-4.0, 5.99, 21.16], [2.0, 2.01, 22.59], [-6.0, 6.04, 22.56], [-1.99, 7.97, 23.83], [-6.05, 8.01, 24.0], [-0.08, 8.03, 25.32], [-3.94, 8.02, 25.26], [-4.06, 9.87, 26.81], [-4.06, 6.04, 26.63], [-6.0, 6.61, 28.03], [-1.32, 7.7, 46.76], [1.13, 2.15, 46.76], [-6.09, 6.92, 46.77], [-2.1, 2.92, 46.77], [-2.59, 8.98, 46.9], [-5.6, 8.86, 46.9], [-0.16, 3.42, 46.9], [-0.04, 6.42, 46.9], [-3.46, 5.56, 45.29], [3.26, 4.29, 45.29], [-4.1, 8.92, 45.48], [-0.1, 4.92, 45.48], [-4.71, 6.87, 45.34], [-3.49, 10.97, 45.34], [1.95, 5.53, 45.34], [-2.15, 4.32, 45.35], [-1.42, 7.6, 43.79], [1.23, 2.25, 43.79], [-6.09, 6.92, 43.71], [-2.1, 2.93, 43.71], [-2.72, 8.88, 43.77], [-5.47, 8.96, 43.77], [-0.06, 3.55, 43.77], [-0.14, 6.3, 43.77], [-3.42, 5.6, 42.17], [3.23, 4.26, 42.17], [-4.09, 8.92, 42.17], [-0.1, 4.92, 42.17], [-4.71, 6.88, 42.17], [-3.48, 10.96, 42.17], [1.94, 5.55, 42.17], [-2.14, 4.3, 42.17], [-1.42, 7.6, 40.57], [1.24, 2.26, 40.57], [-6.09, 6.92, 40.57], [-2.09, 2.93, 40.57], [-2.72, 8.88, 40.57], [-5.48, 8.96, 40.57], [-0.06, 3.55, 40.57], [-0.14, 6.3, 40.57], [-3.42, 5.6, 38.96], [3.23, 4.26, 38.96], [-4.09, 8.92, 38.96], [-0.1, 4.92, 38.96], [-4.71, 6.88, 38.96], [-3.48, 10.96, 38.96], [1.94, 5.55, 38.96], [-2.14, 4.3, 38.96], [-1.42, 7.6, 37.36], [1.24, 2.26, 37.36], [-6.09, 6.92, 37.36], [-2.09, 2.93, 37.36], [-2.72, 8.88, 37.36], [-5.48, 8.96, 37.36], [-0.06, 3.55, 37.36], [-0.14, 6.3, 37.36], [-3.42, 5.6, 35.75], [3.23, 4.26, 35.75], [-4.09, 8.92, 35.75], [-0.1, 4.92, 35.75], [-4.71, 6.88, 35.75], [-3.48, 10.96, 35.75], [1.94, 5.55, 35.75], [-2.14, 4.3, 35.75], [-1.42, 7.6, 34.14], [1.23, 2.27, 34.14], [-6.09, 6.94, 34.18], [-2.11, 2.91, 34.17], [-2.7, 8.89, 34.16], [-5.47, 8.98, 34.15], [-0.08, 3.54, 34.13], [-0.14, 6.3, 34.13], [-3.42, 5.6, 32.6], [3.22, 4.25, 32.53], [-4.06, 8.93, 32.61], [-0.14, 4.91, 32.58], [-4.68, 6.9, 32.58], [-3.46, 10.97, 32.55], [1.9, 5.53, 32.51], [-2.17, 4.27, 32.5], [-1.49, 7.52, 30.97], [1.2, 2.26, 31.07], [-6.04, 6.93, 31.0], [-2.14, 2.89, 30.95], [-2.72, 8.86, 30.9], [-5.48, 9.02, 31.04], [-0.11, 3.51, 30.99], [-0.19, 6.24, 30.85], [-2.17, 5.54, 27.77], [3.32, 4.19, 29.41], [-4.21, 9.0, 29.47], [-0.09, 4.8, 29.41], [-4.84, 7.11, 29.3], [-3.33, 10.94, 29.37], [1.9, 5.35, 29.42], [-1.93, 3.93, 29.04]], "relaxed_positions_A": [[-2.0, 6.0, 6.91], [2.0, 4.31, 6.86], [-2.0, 3.7, 6.86], [0.0, 0.0, 8.36], [0.0, 4.0, 8.36], [-0.01, 6.0, 9.83], [0.01, 2.0, 9.83], [-2.0, 5.99, 11.23], [-2.0, 2.0, 11.23], [2.0, 4.0, 12.65], [-2.0, 4.0, 12.65], [0.0, 0.0, 14.07], [0.0, 4.0, 14.07], [0.0, 5.99, 15.49], [0.0, 2.0, 15.49], [-2.0, 5.99, 16.9], [-2.0, 2.0, 16.9], [2.0, 4.0, 18.32], [-2.0, 4.0, 18.32], [0.0, 0.0, 19.74], [0.0, 4.0, 19.74], [0.0, 5.99, 21.16], [0.0, 2.0, 21.16], [-1.99, 5.93, 22.55], [-1.99, 2.0, 22.59], [2.04, 4.01, 24.05], [-1.96, 3.97, 24.03], [-0.0, 0.06, 25.57], [0.06, 3.97, 25.48], [-0.06, 6.08, 26.83], [0.26, 2.09, 27.08], [-1.93, 2.46, 27.97], [2.0, 2.01, 6.91], [-2.0, 8.3, 6.86], [-5.99, 7.69, 6.86], [-4.0, 4.0, 8.36], [-3.99, 8.0, 8.36], [-4.0, 9.99, 9.83], [-3.99, 6.0, 9.83], [2.0, 2.0, 11.23], [-5.99, 5.99, 11.23], [-2.0, 7.99, 12.65], [-5.99, 7.99, 12.65], [-4.0, 4.0, 14.07], [-4.0, 7.99, 14.07], [-4.0, 9.99, 15.49], [-4.0, 5.99, 15.49], [2.0, 2.0, 16.9], [-5.99, 5.99, 16.9], [-2.0, 7.99, 18.32], [-5.99, 7.99, 18.32], [-4.0, 4.0, 19.74], [-4.0, 7.99, 19.74], [-4.0, 9.99, 21.16], [-4.0, 5.99, 21.16], [2.0, 2.01, 22.6], [-6.0, 6.03, 22.56], [-2.01, 7.96, 23.84], [-6.05, 8.01, 24.02], [-0.08, 8.04, 25.29], [-3.95, 7.98, 25.28], [-4.06, 9.85, 26.82], [-4.07, 6.0, 26.67], [-6.01, 6.61, 28.0], [-1.32, 7.7, 46.74], [1.13, 2.16, 46.74], [-6.09, 6.92, 46.75], [-2.1, 2.93, 46.75], [-2.6, 8.98, 46.88], [-5.6, 8.86, 46.87], [-0.16, 3.43, 46.88], [-0.04, 6.43, 46.88], [-3.46, 5.56, 45.27], [3.26, 4.29, 45.27], [-4.1, 8.92, 45.46], [-0.1, 4.93, 45.46], [-4.71, 6.87, 45.32], [-3.49, 10.97, 45.32], [1.95, 5.54, 45.32], [-2.15, 4.32, 45.33], [-1.42, 7.6, 43.76], [1.22, 2.26, 43.77], [-6.1, 6.92, 43.69], [-2.1, 2.93, 43.69], [-2.72, 8.89, 43.75], [-5.47, 8.96, 43.75], [-0.06, 3.55, 43.75], [-0.14, 6.31, 43.75], [-3.42, 5.6, 42.15], [3.23, 4.26, 42.15], [-4.1, 8.92, 42.15], [-0.1, 4.93, 42.15], [-4.72, 6.88, 42.15], [-3.48, 10.96, 42.15], [1.94, 5.55, 42.15], [-2.14, 4.31, 42.15], [-1.43, 7.6, 40.55], [1.23, 2.27, 40.55], [-6.09, 6.92, 40.55], [-2.1, 2.93, 40.55], [-2.72, 8.88, 40.55], [-5.48, 8.96, 40.55], [-0.06, 3.55, 40.55], [-0.14, 6.31, 40.55], [-3.42, 5.6, 38.94], [3.23, 4.26, 38.94], [-4.1, 8.92, 38.94], [-0.1, 4.93, 38.94], [-4.72, 6.88, 38.94], [-3.48, 10.96, 38.94], [1.94, 5.55, 38.94], [-2.14, 4.31, 38.94], [-1.43, 7.6, 37.33], [1.23, 2.27, 37.34], [-6.09, 6.92, 37.34], [-2.1, 2.93, 37.34], [-2.72, 8.88, 37.34], [-5.48, 8.96, 37.34], [-0.06, 3.55, 37.34], [-0.14, 6.31, 37.34], [-3.42, 5.6, 35.73], [3.23, 4.26, 35.73], [-4.1, 8.92, 35.73], [-0.1, 4.93, 35.73], [-4.72, 6.88, 35.73], [-3.48, 10.96, 35.73], [1.94, 5.55, 35.73], [-2.14, 4.31, 35.73], [-1.42, 7.59, 34.14], [1.23, 2.27, 34.11], [-6.1, 6.96, 34.15], [-2.1, 2.91, 34.12], [-2.69, 8.9, 34.16], [-5.46, 8.99, 34.14], [-0.07, 3.55, 34.12], [-0.15, 6.3, 34.13], [-3.42, 5.6, 32.62], [3.22, 4.26, 32.49], [-4.04, 8.93, 32.57], [-0.14, 4.92, 32.53], [-4.68, 6.9, 32.58], [-3.46, 10.97, 32.54], [1.9, 5.53, 32.5], [-2.18, 4.28, 32.5], [-1.49, 7.52, 30.92], [1.18, 2.25, 31.09], [-6.03, 6.94, 30.97], [-2.16, 2.91, 30.9], [-2.72, 8.87, 30.9], [-5.48, 9.03, 31.06], [-0.12, 3.5, 30.99], [-0.21, 6.23, 30.84], [-2.12, 5.61, 27.77], [3.31, 4.18, 29.46], [-4.23, 9.03, 29.44], [-0.08, 4.76, 29.34], [-4.87, 7.16, 29.28], [-3.34, 10.96, 29.39], [1.9, 5.34, 29.44], [-1.95, 3.93, 29.05]], "largest_force_eV_per_A": 0.022}, "notes_on_the_results": {"warnings": ["AlGaAs₂'s bare levels, and so the dipole, are those of its partly filled plane, and may be far from a real surface's. So may the line-up, where the crystals hardly bond.", "The joined cell has rearranged, moving an atom of Cu in CuScO₂ by 2.0 Å, and another search could end elsewhere.", "The crystals have begun to react or mix, and the values include that. These atoms have lost at least half of their shortest bonds to their own crystal, and are bonded to the other: 1 Cu of CuScO₂ (from O to As) and 1 O of CuScO₂ (from Cu to Al).", "Alone, the slab of AlGaAs₂ has rearranged, moving an atom of Al by 1.3 Å. Its bare levels are that slab's, and the work is measured against it.", "Another arrangement ties with the reported one, so its values could have come first.", "The comparison with measurements was made on an earlier build than this pair's runs, and wasn't repeated on theirs."], "why_null": "Values of other_endings that aren't known to be sound are left out."}, "run_times": ["structure search with the learned potential PET-MAD and D3 (160 atoms): 304 s on 16 vCPUs (AMD EPYC).", "r²SCAN+rVV10 potentials and edges of a bulk crystal in our DFT code, 2 runs (4 to 8 atoms): 4 to 7 s each on 16 vCPUs (AMD EPYC, Intel Xeon).", "HSE06 band edges of a bulk crystal in our DFT code, 2 runs (4 to 8 atoms): 6 to 9 s each on 16 vCPUs (AMD EPYC).", "r²SCAN+rVV10 relaxation of a slab in our DFT code, 3 runs (64 to 160 atoms): 82 to 1,536 s each on 16 vCPUs (AMD EPYC, Intel Xeon).", "r²SCAN+rVV10 single point of a slab in our DFT code, 3 runs (64 to 160 atoms): 35 to 250 s each on 16 vCPUs (Intel Xeon).", "structure search with the learned potential PET-MAD and D3 (160 atoms): 444 s on 16 vCPUs (AMD EPYC).", "r²SCAN+rVV10 single point of a slab in our DFT code, 3 runs (160 atoms): 209 to 554 s each on 16 vCPUs (Intel Xeon).", "r²SCAN+rVV10 single point of a slab in our DFT code, 4 runs (64 to 96 atoms): 67 to 86 s each on 8 vCPUs (AMD EPYC).", "potentials and band edges of a bulk crystal in our DFT code, in r²SCAN+rVV10, 2 runs (4 to 8 atoms): 6 to 7 s each on 16 vCPUs (Intel Xeon).", "r²SCAN+rVV10 relaxation of a slab in our DFT code, 2 runs (160 atoms): 371 to 1,386 s each on 32 vCPUs (AMD EPYC, Intel Xeon).", "r²SCAN+rVV10 relaxation of a slab in our DFT code, 2 runs (64 atoms): 112 to 114 s each on 16 vCPUs (Intel Xeon).", "energies of bare slabs, with their faces cut and relaxed, in the learned potential PET-MAD with D3, 2 runs (64 atoms): 49 to 53 s each on 4 vCPUs (AMD EPYC).", "HSE06 band edges of AlGaAs₂, at listed points and over the zone, in our DFT code (4 atoms): 11 s on 16 vCPUs (AMD EPYC).", "HSE06 band edges of CuScO₂, at listed points and over the zone, in our DFT code (8 atoms): 10 s on 16 vCPUs (AMD EPYC)."]}